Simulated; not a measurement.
{"material": "amorphous Ge₂₀S₅₃.₆Se₂₆.₄", "family": "chalcogenide glasses", "design": {"Ge": 20, "As": 0, "Sb": 0, "Si": 0, "Ga": 0, "chalcogens": {"S": 67, "Se": 33}}, "nominal_atomic_percent": {"Ge": 20, "S": 53.6, "Se": 26.4}, "method": "One small cell of this glass, which a learned potential quenched from the melt. r²SCAN-D3 in the DFT code relaxed the atoms without spin, in a cell whose volume the potential had set, and HSE06 was run on the result. A gap lies between a cell's highest filled and lowest empty levels at Γ. The gap without tail states leaves about four orbitals per hundred atoms out of each band. The formation energy is from the elements' crystals, with no correction. The quench is many orders of magnitude faster than any real melt's, and the glass has no hydrogen or pores, so a deposited film may be denser or lighter. This composition may crystallise or unmix when it is really melted. In tests r²SCAN-D3 lowered the potential's resting cells by 20 to 75 meV/atom, so the potential's structures are approximate.", "check_against_measurements": "None of these values has been checked against measurements.", "atoms_in_the_cell": {"Ge": 16, "S": 43, "Se": 21}, "shows_crystalline_order": false, "formation_energy_ev_per_atom": -0.133, "r2scan_gap_ev": 1.921, "r2scan_gap_without_tail_states_ev": 2.303, "hse06_gap_ev": 2.621, "hse06_gap_without_tail_states_ev": 3.03, "relaxation": {"converged": true, "steps": 28, "energy_change_ev": -2.945, "largest_force_left_ev_per_angstrom": 0.033}, "structure_from_the_learned_potential": {"cubic_cell_side_angstrom": 13.487, "positions_angstrom": {"Ge": [[0.778, 5.888, 7.213], [2.099, 13.342, 11.281], [5.564, 10.672, 10.333], [3.488, 12.393, 3.683], [9.718, 5.3, 11.908], [6.25, 7.193, 1.526], [0.641, 13.486, 4.587], [6.954, 5.836, 4.511], [5.632, 7.363, 11.482], [4.089, 9.535, 13.48], [11.572, 5.42, 1.022], [1.941, 3.229, 5.221], [3.944, 2.173, 10.365], [11.867, 5.36, 9.618], [0.353, 5.975, 3.754], [3.853, 5.298, 3.151]], "S": [[5.432, 1.754, 8.739], [5.495, 10.995, 12.53], [12.736, 9.834, 11.436], [2.285, 11.267, 10.413], [1.408, 1.301, 6.236], [9.047, 10.232, 1.787], [1.909, 0.198, 2.778], [11.51, 12.63, 9.663], [0.855, 9.165, 0.663], [8.704, 11.841, 0.593], [9.985, 3.808, 1.302], [6.501, 0.104, 4.852], [8.46, 4.289, 13.46], [5.849, 5.207, 10.848], [11.868, 6.61, 2.888], [0.017, 4.553, 0.213], [0.02, 3.828, 4.249], [5.889, 8.584, 9.621], [13.472, 2.616, 0.829], [10.403, 7.074, 9.291], [11.668, 12.711, 2.315], [1.059, 7.297, 8.947], [3.872, 11.584, 9.147], [7.139, 3.657, 4.012], [12.55, 9.857, 0.014], [11.013, 3.779, 10.926], [7.983, 7.041, 2.942], [4.817, 6.439, 4.816], [3.56, 3.137, 3.68], [7.345, 11.844, 9.575], [9.726, 11.815, 6.791], [5.235, 5.204, 1.382], [2.202, 10.712, 0.408], [2.061, 6.392, 2.373], [8.524, 4.17, 7.161], [10.867, 6.869, 12.978], [8.692, 6.324, 10.186], [6.244, 0.364, 2.842], [0.44, 13.154, 12.766], [5.141, 12.24, 2.174], [0.577, 7.32, 5.521], [3.589, 7.716, 12.299], [7.466, 13.33, 10.99]], "Se": [[12.802, 1.518, 12.486], [7.353, 1.755, 9.867], [4.864, 8.992, 2.182], [10.036, 10.315, 5.202], [11.805, 11.806, 7.609], [12.392, 4.463, 7.501], [8.001, 6.25, 6.619], [2.713, 4.556, 7.021], [8.209, 10.752, 3.781], [2.53, 10.297, 4.185], [0.698, 11.238, 5.431], [9.729, 0.057, 1.589], [7.359, 7.818, 13.014], [3.773, 4.488, 11.009], [10.853, 10.883, 10.844], [4.107, 0.698, 12.206], [8.956, 3.224, 5.2], [4.479, 13.28, 5.687], [11.893, 0.572, 4.037], [0.393, 6.1, 10.671], [1.815, 1.454, 9.581]]}}, "structure_relaxed_by_dft": {"cubic_cell_side_angstrom": 13.487, "positions_angstrom": {"Ge": [[0.472, 5.838, 6.905], [1.92, 0.172, 11.293], [5.493, 10.903, 10.345], [4.035, 12.326, 3.884], [9.521, 5.231, 11.633], [6.246, 7.244, 1.309], [1.093, 13.363, 4.775], [7.123, 5.902, 4.273], [5.412, 7.538, 11.327], [3.887, 9.647, 13.398], [11.656, 5.241, 0.638], [2.011, 3.331, 4.984], [3.51, 2.589, 10.323], [11.679, 5.064, 9.274], [0.269, 5.935, 3.521], [3.896, 5.388, 2.987]], "S": [[4.979, 2.055, 8.704], [5.282, 11.159, 12.543], [12.609, 9.528, 11.129], [2.245, 11.647, 10.304], [1.784, 1.482, 6.187], [10.424, 9.306, 4.441], [2.292, 13.414, 2.933], [11.247, 12.564, 9.82], [0.625, 9.185, 0.618], [10.472, 9.911, 2.507], [10.195, 3.475, 0.692], [7.024, 0.182, 4.705], [8.471, 4.299, 13.372], [5.532, 5.385, 10.791], [11.898, 6.529, 2.448], [0.113, 4.262, 0.066], [0.036, 3.784, 4.02], [5.774, 8.828, 9.539], [13.144, 2.424, 0.854], [10.427, 6.971, 9.137], [11.969, 13.181, 2.381], [0.494, 7.231, 8.653], [3.911, 11.97, 9.157], [7.337, 3.701, 3.888], [12.469, 9.873, 13.24], [10.637, 3.6, 10.543], [8.016, 7.163, 2.648], [4.99, 6.48, 4.61], [3.608, 3.226, 3.433], [7.459, 11.948, 9.938], [9.412, 12.578, 6.867], [5.169, 5.281, 1.154], [2.073, 10.736, 0.591], [2.073, 6.53, 2.358], [8.574, 4.31, 6.874], [10.908, 6.679, 12.629], [8.616, 6.316, 9.883], [6.569, 0.464, 2.746], [0.26, 13.061, 12.679], [5.672, 12.116, 2.345], [0.039, 7.288, 5.285], [3.363, 7.918, 12.125], [7.154, 0.211, 10.979]], "Se": [[12.331, 1.231, 12.638], [6.974, 1.954, 9.645], [4.747, 8.938, 2.006], [8.5, 10.571, 7.112], [11.465, 12.388, 7.635], [12.28, 4.185, 7.176], [8.372, 6.444, 6.233], [2.618, 4.893, 6.642], [8.271, 9.624, 4.998], [3.055, 10.282, 4.595], [1.58, 11.399, 6.058], [10.078, 12.092, 2.391], [7.258, 7.847, 12.763], [3.327, 4.942, 10.576], [10.767, 10.505, 10.54], [3.816, 1.251, 12.254], [9.261, 3.465, 4.979], [4.982, 0.241, 5.597], [12.316, 0.487, 4.427], [0.221, 5.78, 10.299], [1.339, 1.857, 9.731]]}}, "run_times": ["a learned potential's quench at 0.5 K/ps in LAMMPS, 4 melts to a run, 4 runs (399 to 401 atoms): 4,703 to 6,711 s each on 4 vCPUs (AMD EPYC).", "a learned potential's quench of 6 small cells in LAMMPS (80 atoms): 237 s on 4 vCPUs (AMD EPYC).", "r²SCAN-D3 relaxation, 6 runs (79 to 80 atoms): 80 to 629 s each on 16 vCPUs (AMD EPYC, Intel Xeon).", "r²SCAN-D3 single point, 6 runs (79 to 80 atoms): 7 to 23 s each on 16 vCPUs (AMD EPYC, Intel Xeon).", "HSE06 single point, 6 runs (79 to 80 atoms): 24 to 64 s each on 16 vCPUs (AMD EPYC, Intel Xeon)."]}